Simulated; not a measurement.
{"formula": "Ba3Ca(CN2)N2", "space_group": "Pnma", "property": "effective masses", "method": {"name": "r²SCAN without spin–orbit coupling or phonons, as the bare bands' conductivity masses, averaged over each edge's carriers at 300 K", "program": "The DFT code and BoltzTraP2 26.3.1", "known_error": "We have no test on bands as narrow as its holes', whose masses depend strongly on the functional, and whose real carriers often hop as small polarons, while in our tests the electrons' masses of 12 semiconductors were 8% off HSE06's."}, "notes": ["A carrier's mass is the harmonic mean over directions.", "The distance to the next band is the least at one k-point, among the states within 0.1 eV of the edge.", "Coordinates of k are in the reciprocal axes of the conventional cell.", "The remaining notes are on the crystal's structure and ground state.", "The gap in r²SCAN is typically 20 to 30% too narrow, by our tests."], "caution": "Some of these results are doubtful; see the notes after them.", "structure": {"cell": {"a": 12.72, "b": 3.935, "c": 14.876}, "sites": [["Ba", "4c", 0.1011, 0.25, 0.1038], ["Ba", "4c", 0.1226, 0.25, 0.5373], ["Ba", "4c", 0.3369, 0.25, 0.253], ["Ca", "4c", 0.4027, 0.25, 0.8202], ["C", "4c", 0.1649, 0.25, 0.9132], ["N", "4c", 0.0717, 0.25, 0.891], ["N", "4c", 0.2578, 0.25, 0.937], ["N", "4c", 0.2947, 0.25, 0.6865], ["N", "4c", 0.4963, 0.25, 0.1317]], "relaxed_in": "r²SCAN", "starting_structure": "a guess, made by putting other elements into another crystal's structure, and relaxing or resizing it with learned potentials"}, "values": {"electron_mass_mₑ": 0.95, "electron_masses_by_direction_mₑ": {"along b": 0.56, "along a": 1.4, "along c": 1.5}, "electron_density_of_states_mass_mₑ": 1.1, "effective_density_of_conduction_states_at_300_K_per_cm3": 2.8e+19, "conduction_bottom_at": "Γ", "distance_to_the_next_conduction_band_eV": 0.02, "hole_mass_mₑ": 12, "hole_masses_by_direction_mₑ": {"along a": 9.3, "along b": 11, "along c": 20}, "hole_density_of_states_mass_mₑ": 15, "effective_density_of_valence_states_at_300_K_per_cm3": 1.4e+21, "valence_top_at": "near k = (0.17, 0.5, 0.5)", "distance_to_the_next_valence_band_eV": 0.0}, "ground_state": {"method": "r²SCAN", "program": "dft", "energy_above_hull_meV_per_atom": 1, "magnetic_order": "none"}, "notes_on_the_results": {"notes": ["Two bands meet at the valence top, to within 5 meV.", "HSE06 puts the valence top at zone-boundary point k = (0, 0.5, 0), so the holes' masses may differ from these."]}, "run_times": {"this_property": ["r²SCAN single point with band energies, 6 runs (36 atoms, 12 k-points): from 14 s (bands at 24 k-points) to 1.9 min (bands at 320 k-points) on 16 vCPUs (AMD EPYC), summing to 6.2 min.", "r²SCAN single point with band energies (36 atoms, 12 k-points, bands at 1 k-point): 27 s on 4 vCPUs (AMD EPYC).", "BoltzTraP2, band interpolation and Boltzmann transport (36 atoms, 20 bands, 410 irreducible k-points): 19 s on 4 vCPUs (AMD EPYC).", "Together these used 1.7 vCPU-hours."]}}